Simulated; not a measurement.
{"material": "Fm-3m ThO₂(111) on P6₃/mmc Sc₂O₂S(0001)", "family": "junctions of semiconductors and insulators", "design": {"substrate": "Sc2O2S", "film": "ThO2", "fit": 1}, "method": "One abrupt interface between two stoichiometric slabs in vacuum, at 0 K, with the film strained to the substrate. Indices are on the axes of each space group's standard setting. Each crystal was relaxed beforehand in r²SCAN+rVV10 in VASP. The learned potential PET-MAD ranked its faces and endings, and with D3 chose the arrangement, and but for magnetic metals and some other magnets set the film's thinning and inner displacements and each slab's far face, which DFT holds as they are. r²SCAN+rVV10 in our DFT code (PAW, 480 eV, dipole correction) relaxed up to 6 Å on each side of the interface, and the same atoms of each slab alone, for up to three pairs of endings. The values are those of the pair with the highest work of separation less the cost of its two cuts, which is the potential's less what the bare slabs gain in DFT. Band edges are those of the unstrained bulk crystals in HSE06, plus any spin–orbit shift from r²SCAN in VASP, lined up by the atoms' potentials in each slab's middle, and followed to the interface along any field there.", "check_against_measurements": {"summary": "The valence offsets were compared with published measurements on 103 pairs, whatever face was measured, and the conduction offsets on 40, many of them derived from measured gaps. They were 0.91 and 0.93 eV off (root mean square). Half of the valence offsets were within 0.38 eV, but 19 missed by over 1 eV, and the worst by 3.9 eV. Sorted afterwards, those with a face that is said to be made neutral by a partly filled plane, or with a warning of a field, did no better than predicting no change, and those with a gap of over 6 eV were about 1.2 eV off. The work and the dipole are unchecked. About a fifth of the library was added after this comparison: most of its magnets, ordered alloys and semimetals, every crystal of over 24 atoms, and those with Pr, Nd or a noble gas.", "properties": {"valence offset": {"bar": "missed, with a mean error in a change of 0.92 eV, against a bar of 0.35 and 1.76 for predicting no change", "least_change_taken_as_resolved": "0.95 eV"}, "conduction offset": {"bar": "missed, with a mean error in a change of 0.70 eV, against a bar of 0.35 and 1.42 for predicting no change", "least_change_taken_as_resolved": "0.95 eV"}}}, "known_limit": "Our DFT code often warns that a k-mesh, which is shifted off Γ, lacks the crystal's symmetry. For 107 bulk crystals with that warning, the HSE06 gaps were within 0.1 eV of VASP's. Its effect on the slabs is untested.", "warnings": ["Nothing tests how far the two crystals would react in time, or whether this interface could be grown. Other faces, endings or oxygen contents can give very different values."], "substrate": {"formula": "Sc2O2S", "space_group": "P6_3/mmc", "lattice_lengths_A": [3.527, 3.527, 12.538], "face": "(0001)", "cells_in_the_ending": 1, "outer_planes_before_relaxing": "O, Sc at 0.5 Å, S at 2.3 Å", "on_the_relaxed_bare_face": "each element's outermost atom lies at a depth of 0.0 Å for O, 0.6 Å for Sc and 2.4 Å for S", "hse06_gap_eV": 3.24, "r2scan_rvv10_gap_without_spin_orbit_coupling_eV": 2.39, "spin_orbit_coupling_included": false, "bare_ionisation_energy_eV": 6.01, "bare_electron_affinity_eV": 2.77}, "film": {"formula": "ThO2", "space_group": "Fm-3m", "lattice_lengths_A": [5.59, 5.59, 5.59], "face": "(111)", "cells_in_the_ending": 1, "outer_planes_before_relaxing": "O, Th at 0.8 Å, O at 1.6 Å", "on_the_relaxed_bare_face": "each element's outermost atom lies at a depth of 0.0 Å for O and 0.7 Å for Th", "note": "The lattice lengths are the unstrained crystal's, and the bare levels the strained film's.", "hse06_gap_eV": 6.03, "r2scan_rvv10_gap_without_spin_orbit_coupling_eV": 4.88, "spin_orbit_coupling_included": true, "bare_ionisation_energy_eV": 6.71, "bare_electron_affinity_eV": 0.68}, "fit": "3 cells of ThO₂(111) on 4 of Sc₂O₂S(0001), with [11-2] along [11-20], in 43.1 Å² and 114 atoms; the film is strained by +3.0% and +3.0% in the plane and −3.5% along its normal", "values": {"valence_offset_eV": -1.28, "conduction_offset_eV": 1.51, "work_of_separation_J_per_m2": 0.98, "shortest_distance_across_A": 1.97, "interface_dipole_eV": -0.58, "alignment": "straddling (type I), with the lower conduction edge in Sc₂O₂S and the higher valence edge in Sc₂O₂S"}, "standard_errors": {}, "definitions": {"valence_offset_eV": "The film's valence edge less the substrate's.", "conduction_offset_eV": "The film's conduction edge less the substrate's.", "work_of_separation_J_per_m2": "The energy to part the interface into two relaxed slabs, with the film still strained.", "shortest_distance_across_A": "The shortest distance between an atom of the substrate and one of the film.", "interface_dipole_eV": "How far joining raises the film's levels against the substrate's, from where a common vacuum level puts them."}, "search": ["the learned potential PET-MAD, with D3's dispersion, relaxed 32 placings, and has a work of separation of 0.96 J/m² for this one", "Sc₂O₂S ends, before relaxing and in one cell of its face, in O, Sc at 0.5 Å, S at 2.3 Å", "ThO₂ ends, before relaxing and in one cell of its face, in O, Th at 0.8 Å, O at 1.6 Å"], "other_endings": [], "bonding": "shortest distance across 1.97 Å (O–Sc, the film's atom first); contacts within 1.17 times their covalent radii and 0.7 Å of both atoms' shortest: O–Sc 4.6 per nm² at 1.97–2.09 Å, Th–O 9.3 per nm² at 2.55–2.91 Å", "structure": {"cell_A": [[7.055, 0.0, 0.0], [-3.527, 6.11, 0.0], [0.0, 0.0, 50.4]], "symbols": "O Sc S Sc O O Sc S Sc O O Sc S Sc O O Sc S Sc O O Sc S Sc O O Sc S Sc O O Sc S Sc O O Sc S Sc O O Sc S Sc O O Sc S Sc O O Sc S Sc O O Sc S Sc O O Th O O Th O O Th O O Th O O Th O O Th O O Th O O Th O O Th O O Th O O Th O O Th O O Th O O Th O O Th O O Th O O Th O O Th O", "substrate_atoms": 60, "positions_from_the_learned_potential_A": [[-0.0, 2.04, 7.24], [1.76, 1.02, 7.82], [3.52, 6.11, 9.6], [1.76, 1.02, 11.39], [-0.0, 2.04, 11.9], [1.76, 1.02, 13.53], [-0.0, 2.04, 14.06], [0.0, 0.0, 15.85], [-0.0, 2.04, 17.64], [1.76, 1.02, 18.17], [-0.01, 2.03, 19.81], [1.76, 1.01, 20.29], [-3.51, 6.1, 22.17], [1.86, 1.0, 23.82], [0.05, 1.91, 24.58], [-1.77, 5.09, 7.24], [-0.0, 4.07, 7.82], [5.29, 3.05, 9.6], [-0.0, 4.07, 11.39], [-1.77, 5.09, 11.9], [-0.0, 4.07, 13.53], [-1.76, 5.09, 14.06], [-1.76, 3.05, 15.85], [-1.76, 5.09, 17.64], [-0.0, 4.07, 18.17], [-1.77, 5.08, 19.81], [-0.0, 4.07, 20.28], [5.27, 3.07, 22.2], [0.04, 4.06, 23.74], [-0.82, 5.55, 24.8], [3.52, 2.04, 7.24], [5.29, 1.02, 7.82], [-0.0, 6.11, 9.6], [5.29, 1.02, 11.39], [3.52, 2.04, 11.9], [5.29, 1.02, 13.53], [3.53, 2.04, 14.06], [3.53, 0.0, 15.85], [3.53, 2.04, 17.64], [5.29, 1.02, 18.17], [3.54, 2.04, 19.8], [5.29, 1.02, 20.31], [3.55, 0.02, 22.05], [5.17, 0.98, 24.12], [3.39, 2.17, 24.52], [1.76, 5.09, 7.24], [3.52, 4.07, 7.82], [1.76, 3.05, 9.6], [3.52, 4.07, 11.39], [1.76, 5.09, 11.9], [3.53, 4.07, 13.53], [1.76, 5.09, 14.06], [1.76, 3.05, 15.85], [1.76, 5.09, 17.64], [3.53, 4.07, 18.17], [1.77, 5.1, 19.8], [3.53, 4.08, 20.3], [1.74, 3.03, 22.04], [3.39, 4.12, 23.86], [1.67, 5.0, 24.46], [0.26, 5.09, 43.16], [-2.1, 5.09, 42.52], [-0.92, 3.05, 41.72], [-2.09, 5.09, 40.22], [-0.92, 3.05, 39.44], [0.26, 5.09, 38.68], [-0.92, 3.05, 37.06], [0.26, 5.09, 36.31], [-2.09, 5.09, 35.56], [0.26, 5.09, 33.95], [-2.09, 5.09, 33.2], [-0.92, 3.05, 32.45], [-2.1, 5.1, 30.83], [-0.91, 3.08, 30.06], [0.29, 5.07, 29.34], [-1.01, 3.13, 27.7], [0.49, 5.11, 26.95], [4.05, 4.65, 25.63], [0.26, 1.02, 43.16], [4.96, 1.01, 42.52], [2.61, 5.09, 41.72], [4.96, 1.02, 40.22], [2.61, 5.09, 39.44], [0.26, 1.02, 38.68], [2.61, 5.09, 37.06], [0.26, 1.02, 36.31], [4.96, 1.02, 35.56], [0.26, 1.02, 33.95], [4.96, 1.02, 33.2], [2.61, 5.09, 32.45], [4.97, 1.01, 30.84], [2.6, 5.08, 30.1], [0.28, 1.13, 29.33], [2.65, 5.24, 27.85], [0.21, 1.15, 26.99], [5.05, 1.01, 26.2], [3.78, 3.05, 43.16], [1.43, 3.05, 42.52], [2.61, 1.02, 41.72], [1.43, 3.05, 40.22], [2.61, 1.02, 39.44], [3.79, 3.05, 38.68], [2.61, 1.02, 37.06], [3.79, 3.05, 36.31], [1.43, 3.05, 35.56], [3.79, 3.05, 33.95], [1.43, 3.05, 33.2], [2.61, 1.02, 32.45], [1.43, 3.06, 30.87], [2.61, 1.0, 30.06], [3.74, 2.99, 29.35], [2.58, 0.78, 27.68], [3.71, 2.92, 26.97], [1.45, 3.06, 26.72]], "relaxed_positions_A": [[-0.0, 2.04, 7.24], [1.76, 1.02, 7.82], [3.52, 6.11, 9.6], [1.76, 1.02, 11.39], [-0.0, 2.04, 11.9], [1.76, 1.02, 13.53], [0.0, 2.04, 14.06], [0.0, 0.0, 15.85], [0.0, 2.04, 17.64], [1.76, 1.02, 18.17], [-0.01, 2.04, 19.8], [1.77, 1.01, 20.3], [-3.5, 6.1, 22.14], [1.87, 1.01, 23.83], [0.02, 1.84, 24.58], [-1.77, 5.09, 7.24], [-0.0, 4.07, 7.82], [5.29, 3.05, 9.6], [-0.0, 4.07, 11.39], [-1.77, 5.09, 11.9], [0.0, 4.07, 13.53], [-1.76, 5.09, 14.06], [-1.76, 3.05, 15.85], [-1.76, 5.09, 17.64], [0.0, 4.07, 18.17], [-1.76, 5.08, 19.79], [0.0, 4.07, 20.3], [5.27, 3.07, 22.2], [0.06, 4.03, 23.76], [-0.85, 5.51, 24.78], [3.52, 2.04, 7.24], [5.29, 1.02, 7.82], [-0.0, 6.11, 9.6], [5.29, 1.02, 11.39], [3.52, 2.04, 11.9], [5.29, 1.02, 13.53], [3.53, 2.04, 14.06], [3.53, 0.0, 15.85], [3.53, 2.04, 17.64], [5.29, 1.02, 18.17], [3.54, 2.04, 19.79], [5.29, 1.02, 20.32], [3.55, 0.02, 22.05], [5.15, 0.98, 24.15], [3.38, 2.2, 24.53], [1.76, 5.09, 7.24], [3.52, 4.07, 7.82], [1.76, 3.05, 9.6], [3.52, 4.07, 11.39], [1.76, 5.09, 11.9], [3.53, 4.07, 13.53], [1.76, 5.09, 14.06], [1.76, 3.05, 15.85], [1.76, 5.09, 17.64], [3.53, 4.07, 18.17], [1.77, 5.1, 19.79], [3.53, 4.08, 20.32], [1.76, 3.03, 22.04], [3.4, 4.16, 23.9], [1.66, 5.02, 24.42], [0.14, 5.09, 43.23], [-2.21, 5.09, 42.58], [-1.03, 3.05, 41.79], [-2.2, 5.09, 40.29], [-1.03, 3.05, 39.51], [0.15, 5.09, 38.75], [-1.03, 3.05, 37.13], [0.15, 5.09, 36.38], [-2.2, 5.09, 35.63], [0.15, 5.09, 34.01], [-2.2, 5.09, 33.27], [-1.03, 3.05, 32.52], [-2.21, 5.09, 30.88], [-1.03, 3.07, 30.12], [0.18, 5.07, 29.38], [-1.12, 3.15, 27.73], [0.34, 5.08, 27.0], [3.98, 4.72, 25.7], [0.14, 1.02, 43.23], [4.85, 1.01, 42.58], [2.5, 5.09, 41.79], [4.85, 1.01, 40.29], [2.5, 5.09, 39.51], [0.15, 1.02, 38.75], [2.5, 5.09, 37.13], [0.15, 1.02, 36.38], [4.85, 1.02, 35.63], [0.15, 1.02, 34.01], [4.85, 1.02, 33.27], [2.5, 5.09, 32.52], [4.86, 1.01, 30.9], [2.49, 5.08, 30.16], [0.16, 1.11, 29.35], [2.53, 5.19, 27.89], [0.12, 1.1, 27.02], [4.97, 0.99, 26.23], [3.67, 3.05, 43.23], [1.32, 3.05, 42.58], [2.5, 1.02, 41.79], [1.32, 3.05, 40.29], [2.5, 1.02, 39.51], [3.67, 3.05, 38.75], [2.5, 1.02, 37.13], [3.68, 3.05, 36.38], [1.32, 3.05, 35.63], [3.68, 3.05, 34.01], [1.32, 3.05, 33.27], [2.5, 1.02, 32.52], [1.32, 3.06, 30.92], [2.49, 1.0, 30.13], [3.63, 2.98, 29.37], [2.46, 0.79, 27.7], [3.62, 2.95, 27.0], [1.34, 3.05, 26.65]], "largest_force_eV_per_A": 0.072}, "run_times": ["structure search with the learned potential PET-MAD and D3 (114 atoms): 130 s on 16 vCPUs (Intel Xeon).", "r²SCAN+rVV10 potentials and edges of a bulk crystal in our DFT code, 2 runs (3 to 10 atoms): 4 to 7 s each on 16 vCPUs (AMD EPYC, Intel Xeon).", "HSE06 band edges of a bulk crystal in our DFT code, 2 runs (3 to 10 atoms): 6 to 10 s each on 16 vCPUs (AMD EPYC).", "r²SCAN+rVV10 relaxation of a slab in our DFT code, 3 runs (54 to 114 atoms): 29 to 1,203 s each on 16 vCPUs (Intel Xeon).", "r²SCAN+rVV10 single point of a slab in our DFT code, 3 runs (54 to 114 atoms): 16 to 282 s each on 16 vCPUs (AMD EPYC, Intel Xeon)."]}